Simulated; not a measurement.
{"material": "amorphous Al₆₅Si₃₅ oxynitride with 12% N", "family": "silicate, aluminate and oxynitride glasses", "design": {"Al": 65, "Mg": 0, "Sr": 0, "La": 0, "Y": 0, "Sc": 0, "Ta": 0, "Ti": 0, "nitrogen": 12}, "nominal_atomic_percent": {"Al": 25.19, "Si": 13.56, "O": 53.89, "N": 7.35}, "method": "One small cell of this glass, which a learned potential quenched from the melt. r²SCAN in the DFT code relaxed the atoms without spin, in a cell whose volume the potential had set, and HSE06 was run on the result. A gap lies between a cell's highest filled and lowest empty levels at Γ, so tail and defect states count. The formation energy is from the elements' crystals and O₂ and N₂ molecules, with no correction. The quench is many orders of magnitude faster than any real melt's, and the glass has no hydrogen or pores, so a deposited film may be denser or lighter. This composition may crystallise, unmix or lose nitrogen when it is really melted.", "check_against_measurements": "None of these values has been checked against measurements.", "atoms_in_the_cell": {"Al": 20, "N": 6, "O": 43, "Si": 11}, "shows_crystalline_order": false, "formation_energy_ev_per_atom": -2.783, "r2scan_gap_ev": 3.607, "hse06_gap_ev": 4.543, "relaxation": {"converged": true, "steps": 6, "energy_change_ev": -0.083, "largest_force_left_ev_per_angstrom": 0.022}, "structure_from_the_learned_potential": {"cubic_cell_side_angstrom": 9.931, "positions_angstrom": {"Al": [[5.687, 4.911, 7.689], [4.09, 0.257, 5.299], [8.63, 2.485, 0.52], [5.782, 2.646, 0.18], [5.26, 6.022, 2.775], [1.951, 2.622, 4.721], [4.755, 0.823, 8.039], [7.243, 9.798, 9.43], [1.355, 5.008, 6.706], [7.042, 9.564, 6.318], [2.778, 8.23, 7.753], [1.978, 1.24, 7.281], [9.668, 0.055, 4.361], [9.746, 9.905, 8.444], [0.293, 9.137, 1.375], [4.429, 8.156, 0.038], [6.06, 3.278, 2.729], [1.037, 7.079, 9.799], [6.73, 6.65, 0.069], [7.481, 9.094, 3.218]], "N": [[3.438, 8.406, 5.86], [2.737, 1.378, 5.688], [9.495, 4.518, 6.942], [5.614, 0.929, 6.377], [4.978, 3.889, 9.056], [8.451, 3.362, 8.892]], "O": [[5.999, 3.793, 6.423], [9.19, 9.322, 2.758], [7.22, 7.386, 3.257], [1.968, 5.2, 2.144], [2.355, 2.727, 2.902], [6.783, 4.986, 2.995], [4.46, 4.369, 2.507], [4.752, 6.248, 7.03], [2.737, 7.385, 9.37], [9.473, 5.801, 3.245], [1.383, 0.525, 1.629], [0.252, 1.686, 7.597], [4.206, 9.13, 8.389], [7.12, 3.009, 1.279], [4.124, 9.393, 1.195], [8.012, 2.163, 6.303], [1.733, 4.221, 5.209], [2.383, 4.316, 7.958], [8.081, 9.546, 7.781], [7.215, 5.724, 8.495], [0.479, 1.626, 3.952], [4.706, 6.584, 4.29], [1.624, 6.857, 6.738], [7.963, 9.794, 4.816], [2.775, 3.412, 0.495], [6.025, 1.141, 9.227], [3.29, 1.858, 8.398], [8.062, 6.264, 1.077], [4.955, 2.003, 1.717], [1.847, 6.906, 4.064], [1.523, 9.548, 7.824], [9.931, 2.819, 1.593], [5.176, 6.647, 1.06], [0.761, 8.94, 5.22], [4.597, 0.168, 3.67], [0.085, 8.587, 9.644], [6.365, 8.296, 9.578], [6.153, 8.15, 5.928], [6.346, 2.464, 4.202], [0.938, 7.435, 1.659], [0.001, 5.864, 9.195], [8.737, 0.739, 0.027], [6.603, 9.924, 1.978]], "Si": [[2.969, 3.97, 1.973], [8.799, 4.998, 8.459], [1.039, 6.296, 2.839], [4.827, 7.263, 5.748], [0.99, 1.87, 2.368], [9.034, 2.91, 7.34], [1.874, 7.808, 5.38], [5.002, 0.386, 2.147], [7.978, 6.077, 2.662], [3.351, 3.491, 8.904], [6.436, 2.399, 5.794]]}}, "structure_relaxed_by_dft": {"cubic_cell_side_angstrom": 9.931, "positions_angstrom": {"Al": [[5.701, 4.918, 7.681], [4.068, 0.28, 5.299], [8.628, 2.492, 0.519], [5.804, 2.67, 0.171], [5.28, 6.054, 2.791], [1.946, 2.629, 4.71], [4.775, 0.828, 8.056], [7.268, 9.805, 9.416], [1.329, 4.991, 6.663], [7.039, 9.569, 6.306], [2.813, 8.251, 7.761], [1.981, 1.275, 7.3], [9.668, 0.029, 4.347], [9.766, 9.904, 8.434], [0.283, 9.115, 1.357], [4.447, 8.158, 0.058], [6.055, 3.282, 2.745], [1.048, 7.056, 9.783], [6.757, 6.65, 0.079], [7.468, 9.071, 3.218]], "N": [[3.435, 8.418, 5.88], [2.735, 1.42, 5.709], [9.486, 4.502, 6.956], [5.607, 0.926, 6.381], [4.981, 3.918, 9.062], [8.409, 3.344, 8.885]], "O": [[5.999, 3.807, 6.415], [9.188, 9.264, 2.753], [7.145, 7.368, 3.208], [1.955, 5.187, 2.181], [2.362, 2.7, 2.88], [6.781, 4.978, 3.028], [4.457, 4.378, 2.515], [4.763, 6.264, 7.038], [2.748, 7.375, 9.347], [9.462, 5.86, 3.279], [1.37, 0.506, 1.601], [0.247, 1.693, 7.599], [4.245, 9.124, 8.399], [7.125, 3.009, 1.302], [4.126, 9.405, 1.189], [8.0, 2.149, 6.303], [1.693, 4.233, 5.148], [2.381, 4.264, 7.892], [8.093, 9.562, 7.77], [7.233, 5.728, 8.502], [0.492, 1.594, 3.927], [4.687, 6.587, 4.301], [1.625, 6.838, 6.721], [7.964, 9.779, 4.801], [2.74, 3.472, 0.477], [6.052, 1.152, 9.231], [3.311, 1.858, 8.424], [8.064, 6.202, 1.092], [4.944, 2.012, 1.705], [1.843, 6.967, 4.048], [1.555, 9.573, 7.86], [0.005, 2.818, 1.589], [5.193, 6.657, 1.056], [0.737, 8.949, 5.271], [4.555, 0.174, 3.667], [0.069, 8.557, 9.625], [6.402, 8.303, 9.599], [6.16, 8.15, 5.902], [6.336, 2.441, 4.203], [0.957, 7.417, 1.637], [0.027, 5.817, 9.207], [8.756, 0.729, 0.049], [6.586, 0.003, 2.013]], "Si": [[2.971, 3.969, 1.974], [8.801, 4.978, 8.47], [1.035, 6.31, 2.853], [4.825, 7.27, 5.754], [0.99, 1.851, 2.35], [9.018, 2.899, 7.34], [1.867, 7.821, 5.4], [4.992, 0.399, 2.153], [7.968, 6.068, 2.682], [3.356, 3.51, 8.889], [6.428, 2.405, 5.804]]}}, "run_times": ["a learned potential's quench at 7 K/ps in LAMMPS, 4 melts to a run, 4 runs (400 atoms): 3,909 to 4,590 s each on 4 vCPUs (AMD EPYC).", "a learned potential's quench of 6 small cells in LAMMPS (80 atoms): 261 s on 4 vCPUs (AMD EPYC).", "r²SCAN relaxation, 6 runs (80 atoms): 17 to 42 s each on 16 vCPUs (AMD EPYC, Intel Xeon).", "r²SCAN single point, 6 runs (80 atoms): 5 to 16 s each on 16 vCPUs (AMD EPYC, Intel Xeon).", "HSE06 single point, 6 runs (80 atoms): 15 to 38 s each on 16 vCPUs (AMD EPYC, Intel Xeon)."]}